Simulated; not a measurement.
{"formula": "As16Te3", "space_group": "R-3m", "property": "plasma frequency and Fermi velocity", "method": {"name": "r²SCAN+rVV10", "program": "The DFT code and BoltzTraP2 26.3.1", "known_error": "In our tests on 28 metals, its plasma frequencies missed the measured ones by 13% in the median and were mostly too high, most of all in the magnets Fe and FeSn, at 1.7 and 2.6 times the measured."}, "notes": ["BoltzTraP2 interpolated the bands from 981 irreducible k-points. The sums over the Fermi surface are at 300 K, without spin–orbit coupling. The plasma frequency is Drude's, unscreened. All electrons are taken to have one mean free path λ, which isn't calculated. Correlations that make electrons heavier are left out."], "values": {"plasma_frequency_eV": 1.57, "rms_fermi_velocity_1e5_m_per_s": 4.79, "resistivity_times_mean_free_path_1e-16_ohm_m2": 107, "lowest_plasma_frequency_eV": 1.01, "highest_plasma_frequency_eV": 1.78, "resistivity_times_mean_free_path_along_best_axis_1e-16_ohm_m2": 85.8, "resistivity_times_mean_free_path_along_worst_axis_1e-16_ohm_m2": 209}, "structure": {"cell": {"a": 3.826, "c": 105.458}, "sites": [["As", "6c", 0, 0, 0.0619], ["As", "6c", 0, 0, 0.1067], ["As", "6c", 0, 0, 0.1607], ["As", "6c", 0, 0, 0.2055], ["As", "6c", 0, 0, 0.2594], ["As", "6c", 0, 0, 0.315], ["As", "6c", 0, 0, 0.4282], ["As", "6c", 0, 0, 0.473], ["Te", "3a", 0, 0, 0], ["Te", "6c", 0, 0, 0.3675]], "relaxed_in": "r²SCAN+rVV10", "starting_structure": "a guess, made by putting other elements into another crystal's structure, and relaxing or resizing it with learned potentials"}, "ground_state": {"method": "r²SCAN+rVV10", "program": "dft", "energy_above_hull_meV_per_atom": 31, "magnetic_order": "none"}, "notes_on_the_results": {"notes": ["The plasma frequency is 1.78 eV in the ab plane and 1.01 along c, with a root mean square of 1.57. On their own k-mesh, these sums have 0.096 states per eV and atom at the Fermi level.", "The resistivity times λ is 85.8 × 10⁻¹⁶ Ω m² in the ab plane and 209 along c, with a harmonic mean of 107."]}, "run_times": {"this_property": ["r²SCAN+rVV10 single point with band energies, 9 runs (19 atoms, 100 k-points): from 19 s (bands at 21 k-points) to 3.5 min (bands at 981 k-points) on 16 vCPUs (AMD EPYC), summing to 10 min.", "BoltzTraP2, band interpolation and Boltzmann transport, 5 runs (19 atoms, 9 bands): from 3 s (21 irreducible k-points) to 11 s (981 irreducible k-points) on 4 vCPUs (AMD EPYC), summing to 26 s.", "Together these used 2.7 vCPU-hours."]}}